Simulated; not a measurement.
{"formula": "Ti3VIn2", "space_group": "P-3m1", "property": "orbital make-up of the electronic states", "method": {"name": "r²SCAN, with Löwdin's projections of the states", "program": "our DFT code", "known_error": "In our tests on 61 crystals, our DFT code and VASP agreed within 0.05 eV on a centre and 1 point on a share nine times in ten, but another choice of orbitals often changes a share by 10 to 60% of itself, and typically moves a centre by 0.1 eV, or by 0.3 for an early metal's d and 0.7 for a metal's p."}, "notes": ["Our DFT code projects the states on free atoms' orbitals, made orthogonal by Löwdin's method, and our own script averages over energy, so counts and shares are approximate.", "A shell's centre is the mean energy of the middle 80% of its filled states, over all its element's atoms, and its marks are the means around their 10% and 90% points. Its count includes its share of the bonds, so a formally empty shell has one too.", "Energies are from the Fermi level, and states are counted down to −17 eV. A shell may have gaps between its marks, so its centre is a mean and needn't be a level. Weight in a distant band can pull a mark far out, and the centre too.", "Densities of states are of both spins, and are converged to about 5%, except beside narrow peaks and in dips. Those at the Fermi level are averaged over about 0.1 eV, so beside a steep edge they take in its tail.", "The rest of the states lies in shells that aren't named, such as most elements' outer s, or in no orbital, as between the atoms. Most metals' empty p shells aren't projected on, so their neighbours' counts and shares take in part of that weight.", "These states are calculated without spin–orbit coupling, which would split In 5p.", "The remaining notes are on the crystal's structure and ground state.", "r²SCAN can give a metal moments that are too large, or that the real one lacks, and can choose the wrong order."], "structure": {"cell": {"a": 4.671, "c": 5.711}, "sites": [["Ti", "1a", 0, 0, 0], ["Ti", "2d", "1/3", "2/3", 0.3137], ["V", "1b", 0, 0, 0.5], ["In", "2d", "1/3", "2/3", 0.8]], "relaxed_in": "r²SCAN", "starting_structure": "a guess, made by putting other elements into a known structure and scaling its cell"}, "values": {"filled_shells": {"Ti 3d": {"electrons_per_atom": 2.9, "centre_eV": -1.47, "lower_mark_eV": -3.9, "upper_mark_eV": -0.3}, "V 3d": {"electrons_per_atom": 3.8, "centre_eV": -1.61, "lower_mark_eV": -2.9, "upper_mark_eV": -0.6}, "In 5s": {"electrons_per_atom": 1.2, "centre_eV": -6.39, "lower_mark_eV": -8.0, "upper_mark_eV": -3.7}, "In 5p": {"electrons_per_atom": 2.7, "centre_eV": -2.65, "lower_mark_eV": -5.4, "upper_mark_eV": -1.1}}, "states_at_the_fermi_level_per_eV_per_atom": 0.68, "mean_states_per_eV_per_atom_in_ranges_from_the_fermi_level": {"−1.5 to 0 eV": 0.87, "−0.3 to 0 eV": 0.69, "0 to 0.3 eV": 0.67, "0 to 1.5 eV": 1.34}, "shares_at_the_fermi_level_percent": {"Ti 3d": 70, "V 3d": 21, "In 5p": 3, "the rest": 6}, "states_at_the_fermi_level_per_eV_per_atom_of_its_element": {"Ti 3d": 0.96, "V 3d": 0.86, "In 5s": 0.007, "In 5p": 0.065}}, "ground_state": {"method": "r²SCAN", "program": "our DFT code", "energy_above_hull_meV_per_atom": 48, "magnetic_order": "ferromagnetic"}, "notes_on_the_results": {"notes": ["Within 1.5 eV of the Fermi level the density of states, per eV and atom and averaged over about 0.1 eV, is highest (1.76) at the lower end of that range. Within 1.5 eV of the Fermi level it is lowest (0.59) at −0.60 eV."]}, "run_times": {"this_property": ["Our DFT code, r²SCAN single point with density of states (6 atoms, 486 k-points, 3,072-point k-mesh for the density of states, spin-polarised): 31 s on 16 vCPUs (AMD EPYC)."]}}